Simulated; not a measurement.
{"material": "F-43m AlAs(110) on I4/mmm RbAgO(100)", "family": "junctions of semiconductors and insulators", "design": {"substrate": "RbAgO", "film": "AlAs", "fit": 1}, "method": "One abrupt interface between two stoichiometric slabs in vacuum, at 0 K, with the film strained to the substrate. Indices are on the axes of each space group's standard setting. Each crystal was relaxed beforehand in r²SCAN+rVV10 in VASP. The learned potential PET-MAD ranked its faces and endings, and with D3 chose the arrangement, and but for magnetic metals and some other magnets set the film's thinning and inner displacements and each slab's far face, which DFT holds as they are. r²SCAN+rVV10 in our DFT code (PAW, 480 eV, dipole correction) relaxed up to 6 Å on each side of the interface, and the same atoms of each slab alone, for up to three pairs of endings. The values are those of the pair with the highest work of separation less the cost of its two cuts, which is the potential's less what the bare slabs gain in DFT. Band edges are those of the unstrained bulk crystals in HSE06, plus any spin–orbit shift from r²SCAN in VASP, lined up by the atoms' potentials in each slab's middle, and followed to the interface along any field there.", "check_against_measurements": {"summary": "The valence offsets were compared with published measurements on 103 pairs, whatever face was measured, and the conduction offsets on 40, many of them derived from measured gaps. They were 0.91 and 0.93 eV off (root mean square). Half of the valence offsets were within 0.38 eV, but 19 missed by over 1 eV, and the worst by 3.9 eV. Sorted afterwards, those with a face that is said to be made neutral by a partly filled plane, or with a warning of a field, did no better than predicting no change, and those with a gap of over 6 eV were about 1.2 eV off. The work and the dipole are unchecked. About a fifth of the library was added after this comparison: most of its magnets, ordered alloys and semimetals, every crystal of over 24 atoms, and those with Pr, Nd or a noble gas.", "properties": {"valence offset": {"bar": "missed, with a mean error in a change of 0.92 eV, against a bar of 0.35 and 1.76 for predicting no change", "least_change_taken_as_resolved": "0.95 eV"}, "conduction offset": {"bar": "missed, with a mean error in a change of 0.70 eV, against a bar of 0.35 and 1.42 for predicting no change", "least_change_taken_as_resolved": "0.95 eV"}}}, "known_limit": "Our DFT code often warns that a k-mesh, which is shifted off Γ, lacks the crystal's symmetry. For 107 bulk crystals with that warning, the HSE06 gaps were within 0.1 eV of VASP's. Its effect on the slabs is untested.", "warnings": ["Nothing tests how far the two crystals would react in time, or whether this interface could be grown. Other faces, endings or oxygen contents can give very different values."], "caution": "Some of these results are doubtful; see the notes after them.", "substrate": {"formula": "RbAgO", "space_group": "I4/mmm", "lattice_lengths_A": [9.968, 9.968, 5.746], "face": "(100)", "cells_in_the_ending": 1, "outer_planes_before_relaxing": "RbO, Ag₂ at 1.7 Å", "on_the_relaxed_bare_face": "each element's outermost atom lies at a depth of 0.0 Å for Rb, 0.4 Å for O and 1.8 Å for Ag", "hse06_gap_eV": 2.88, "r2scan_rvv10_gap_without_spin_orbit_coupling_eV": 1.83, "spin_orbit_coupling_included": true, "bare_ionisation_energy_eV": 3.97, "bare_electron_affinity_eV": 1.09}, "film": {"formula": "AlAs", "space_group": "F-43m", "lattice_lengths_A": [5.667, 5.667, 5.667], "face": "(110)", "cells_in_the_ending": 1, "outer_planes_before_relaxing": "AlAs, AlAs at 2.0 Å", "on_the_relaxed_bare_face": "each element's outermost atom lies at a depth of 0.0 Å for As and 0.7 Å for Al", "note": "The lattice lengths are the unstrained crystal's, and the bare levels the strained film's.", "hse06_gap_eV": 1.98, "r2scan_rvv10_gap_without_spin_orbit_coupling_eV": 1.76, "spin_orbit_coupling_included": true, "bare_ionisation_energy_eV": 5.75, "bare_electron_affinity_eV": 3.77}, "fit": "5 cells of AlAs(110) on 2 of RbAgO(100), with [001] along [001], in 114.5 Å² and 186 atoms; the film is strained by +1.4% and −0.5% in the plane and −0.4% along its normal", "values": {"valence_offset_eV": 0.94, "conduction_offset_eV": 0.04, "work_of_separation_J_per_m2": 0.9, "shortest_distance_across_A": 1.75, "interface_dipole_eV": 2.73, "alignment": "between types I and II, as the two conduction edges are nearly level"}, "standard_errors": {}, "definitions": {"valence_offset_eV": "The film's valence edge less the substrate's.", "conduction_offset_eV": "The film's conduction edge less the substrate's.", "work_of_separation_J_per_m2": "The energy to part the interface into two relaxed slabs, with the film still strained.", "shortest_distance_across_A": "The shortest distance between an atom of the substrate and one of the film.", "interface_dipole_eV": "How far joining raises the film's levels against the substrate's, from where a common vacuum level puts them."}, "search": ["the learned potential PET-MAD, with D3's dispersion, relaxed 32 placings, and has a work of separation of 0.96 J/m² for this one", "RbAgO ends, before relaxing and in one cell of its face, in RbO, Ag₂ at 1.7 Å", "AlAs ends, before relaxing and in one cell of its face, in AlAs, AlAs at 2.0 Å"], "other_endings": [], "bonding": "shortest distance across 1.75 Å (Al–O, the film's atom first); contacts within 1.17 times their covalent radii and 0.7 Å of both atoms' shortest: Al–O 1.7 per nm² at 1.75 Å, As–Ag 1.7 per nm² at 2.92–2.98 Å, Al–Ag 0.9 per nm² at 3.04 Å, As–Rb 6.1 per nm² at 3.18–3.76 Å", "structure": {"cell_A": [[5.746, 0.0, 0.0], [0.0, 19.935, 0.0], [0.0, 0.0, 51.2]], "symbols": "Rb O Ag Ag Rb Rb O O Ag Ag Rb O O Rb Ag Ag Rb Rb O O Ag Ag Rb O O Rb Ag Ag Rb Rb O O Ag Ag Rb O O Rb Ag Ag Rb Rb O O Ag Ag O Rb Rb O Ag Ag Rb Rb O O Ag Ag Rb O O Rb Ag Ag Rb Rb O O Ag Ag Rb O O Rb Ag Ag Rb Rb O O Ag Ag Rb O O Rb Ag Ag Rb Rb O O Ag Ag O Rb Al As Al As Al As Al As Al As Al As Al As Al As Al As Al As Al As Al As Al As Al As Al As Al As Al As Al As Al As Al As Al As Al As Al As Al As Al As Al As Al As Al As Al As Al As Al As Al As Al As Al As Al As Al As Al As Al As Al As Al As Al As Al As Al As Al As Al As", "substrate_atoms": 96, "positions_from_the_learned_potential_A": [[2.87, 4.98, 6.59], [0.0, 4.99, 6.94], [0.0, 3.52, 8.36], [5.74, 6.45, 8.36], [2.87, 8.11, 9.8], [2.87, 1.86, 9.8], [0.0, 2.11, 9.83], [5.74, 7.86, 9.83], [5.74, 6.44, 11.29], [5.75, 3.53, 11.28], [5.74, 19.93, 11.55], [2.87, 0.0, 11.84], [5.74, 4.98, 12.73], [2.87, 4.98, 12.89], [2.87, 8.51, 13.3], [2.87, 1.45, 13.3], [0.0, 3.12, 14.75], [0.0, 6.84, 14.75], [2.87, 7.07, 14.75], [2.87, 2.89, 14.75], [2.87, 1.45, 16.21], [2.87, 8.51, 16.21], [2.87, 4.98, 16.61], [0.0, 4.98, 16.84], [2.87, 9.97, 17.65], [0.0, 9.97, 17.88], [0.0, 3.53, 18.28], [0.0, 6.44, 18.28], [2.87, 8.11, 19.74], [2.87, 1.86, 19.74], [0.0, 2.09, 19.74], [0.0, 7.88, 19.74], [0.0, 6.44, 21.19], [0.0, 3.53, 21.19], [0.0, 0.03, 21.52], [2.88, 0.08, 21.83], [0.03, 4.98, 22.67], [2.91, 4.99, 23.11], [2.9, 8.55, 23.39], [2.9, 1.43, 23.37], [0.08, 3.31, 25.05], [0.09, 6.68, 25.04], [2.94, 7.15, 24.87], [2.91, 2.84, 24.85], [3.01, 1.43, 26.36], [2.98, 8.55, 26.4], [3.59, 19.47, 27.24], [0.04, 19.66, 25.74], [2.87, 14.95, 6.59], [0.0, 14.95, 6.94], [0.0, 13.49, 8.36], [5.74, 16.42, 8.36], [2.87, 18.07, 9.8], [2.87, 11.82, 9.8], [0.0, 12.08, 9.83], [5.74, 17.83, 9.83], [5.74, 16.4, 11.29], [5.75, 13.5, 11.28], [5.74, 9.97, 11.55], [2.87, 9.97, 11.84], [5.74, 14.95, 12.73], [2.87, 14.95, 12.89], [2.87, 18.48, 13.3], [2.87, 11.42, 13.3], [0.0, 13.09, 14.75], [0.0, 16.81, 14.75], [2.87, 17.04, 14.75], [2.87, 12.86, 14.75], [2.87, 11.42, 16.21], [2.87, 18.48, 16.21], [2.87, 14.95, 16.61], [0.0, 14.95, 16.84], [2.87, 0.0, 17.65], [0.0, 0.0, 17.88], [0.0, 13.5, 18.28], [0.0, 16.4, 18.28], [2.87, 18.07, 19.74], [2.87, 11.83, 19.74], [0.0, 12.06, 19.74], [0.0, 17.84, 19.74], [0.0, 16.4, 21.19], [0.0, 13.5, 21.19], [5.73, 9.94, 21.52], [2.87, 9.88, 21.83], [5.71, 14.95, 22.61], [2.84, 14.94, 22.46], [2.84, 18.43, 23.11], [2.74, 11.47, 23.1], [5.62, 13.42, 24.76], [0.02, 16.56, 24.69], [2.77, 16.79, 24.32], [2.57, 13.1, 24.3], [2.9, 11.94, 25.92], [3.0, 17.97, 25.93], [3.58, 10.5, 27.24], [5.73, 10.25, 25.7], [2.19, 7.01, 43.93], [1.02, 9.0, 44.61], [5.51, 9.0, 42.5], [4.07, 7.01, 42.39], [2.6, 7.01, 40.4], [1.16, 9.01, 40.44], [5.49, 9.01, 38.42], [4.06, 7.01, 38.42], [2.62, 7.01, 36.43], [1.18, 9.01, 36.43], [5.49, 9.01, 34.43], [4.06, 7.01, 34.43], [2.61, 7.0, 32.46], [1.19, 9.0, 32.46], [5.46, 9.01, 30.5], [4.06, 6.98, 30.46], [2.26, 7.0, 28.85], [0.99, 8.96, 28.45], [2.19, 11.0, 43.93], [1.02, 12.99, 44.61], [5.51, 12.99, 42.5], [4.07, 11.0, 42.39], [2.6, 11.0, 40.4], [1.16, 12.99, 40.44], [5.49, 12.99, 38.42], [4.06, 11.0, 38.42], [2.62, 11.0, 36.43], [1.18, 12.99, 36.43], [5.49, 12.99, 34.43], [4.06, 11.0, 34.43], [2.59, 11.03, 32.47], [1.16, 13.02, 32.41], [5.53, 12.96, 30.33], [4.06, 11.0, 30.53], [2.57, 10.86, 28.62], [1.11, 12.91, 28.24], [2.19, 14.98, 43.93], [1.02, 16.98, 44.61], [5.51, 16.98, 42.5], [4.07, 14.98, 42.39], [2.6, 14.99, 40.4], [1.16, 16.98, 40.44], [5.49, 16.98, 38.42], [4.06, 14.99, 38.42], [2.62, 14.99, 36.43], [1.18, 16.98, 36.43], [5.49, 16.98, 34.43], [4.06, 14.99, 34.43], [2.64, 14.99, 32.42], [1.16, 16.96, 32.4], [5.53, 17.01, 30.32], [4.09, 14.98, 30.39], [2.2, 14.99, 28.84], [1.12, 17.06, 28.24], [2.19, 18.97, 43.93], [1.02, 1.03, 44.61], [5.51, 1.03, 42.5], [4.07, 18.97, 42.39], [2.6, 18.97, 40.4], [1.16, 1.03, 40.44], [5.49, 1.03, 38.42], [4.06, 18.97, 38.42], [2.62, 18.97, 36.43], [1.18, 1.03, 36.43], [5.49, 1.03, 34.43], [4.06, 18.97, 34.43], [2.59, 18.95, 32.47], [1.19, 1.04, 32.46], [5.45, 1.02, 30.5], [4.06, 18.96, 30.54], [2.57, 19.11, 28.62], [1.0, 1.08, 28.46], [2.19, 3.02, 43.93], [1.02, 5.01, 44.61], [5.51, 5.01, 42.5], [4.07, 3.02, 42.39], [2.6, 3.03, 40.4], [1.16, 5.02, 40.44], [5.49, 5.02, 38.42], [4.06, 3.02, 38.42], [2.62, 3.02, 36.43], [1.18, 5.02, 36.43], [5.49, 5.02, 34.43], [4.06, 3.02, 34.43], [2.61, 3.04, 32.46], [1.15, 5.02, 32.41], [5.51, 5.02, 30.34], [4.06, 3.05, 30.47], [2.26, 3.04, 28.86], [1.05, 5.02, 28.2]], "relaxed_positions_A": [[2.87, 4.98, 6.59], [0.0, 4.99, 6.94], [0.0, 3.52, 8.36], [5.74, 6.45, 8.36], [2.87, 8.11, 9.8], [2.87, 1.86, 9.8], [0.0, 2.11, 9.83], [5.74, 7.86, 9.83], [5.74, 6.44, 11.29], [5.75, 3.53, 11.28], [5.74, 19.93, 11.55], [2.87, 0.0, 11.84], [5.74, 4.98, 12.73], [2.87, 4.98, 12.89], [2.87, 8.51, 13.3], [2.87, 1.45, 13.3], [0.0, 3.12, 14.75], [0.0, 6.84, 14.75], [2.87, 7.07, 14.75], [2.87, 2.89, 14.75], [2.87, 1.45, 16.21], [2.87, 8.51, 16.21], [2.87, 4.98, 16.61], [0.0, 4.98, 16.84], [2.87, 9.97, 17.65], [0.0, 9.97, 17.88], [0.0, 3.53, 18.28], [0.0, 6.44, 18.28], [2.87, 8.11, 19.74], [2.87, 1.86, 19.74], [0.0, 2.09, 19.74], [0.0, 7.88, 19.74], [0.0, 6.44, 21.19], [0.0, 3.53, 21.19], [0.01, 0.03, 21.55], [2.88, 0.09, 21.82], [0.03, 4.98, 22.66], [2.92, 5.0, 23.1], [2.91, 8.55, 23.38], [2.91, 1.43, 23.37], [0.09, 3.29, 25.04], [0.09, 6.69, 25.04], [2.96, 7.15, 24.86], [2.94, 2.84, 24.83], [3.04, 1.41, 26.31], [2.99, 8.57, 26.36], [3.57, 19.46, 27.24], [0.06, 19.66, 25.74], [2.87, 14.95, 6.59], [0.0, 14.95, 6.94], [0.0, 13.49, 8.36], [5.74, 16.42, 8.36], [2.87, 18.07, 9.8], [2.87, 11.82, 9.8], [0.0, 12.08, 9.83], [5.74, 17.83, 9.83], [5.74, 16.4, 11.29], [5.75, 13.5, 11.28], [5.74, 9.97, 11.55], [2.87, 9.97, 11.84], [5.74, 14.95, 12.73], [2.87, 14.95, 12.89], [2.87, 18.48, 13.3], [2.87, 11.42, 13.3], [0.0, 13.09, 14.75], [0.0, 16.81, 14.75], [2.87, 17.04, 14.75], [2.87, 12.86, 14.75], [2.87, 11.42, 16.21], [2.87, 18.48, 16.21], [2.87, 14.95, 16.61], [0.0, 14.95, 16.84], [2.87, 0.0, 17.65], [0.0, 0.0, 17.88], [0.0, 13.5, 18.28], [0.0, 16.4, 18.28], [2.87, 18.07, 19.74], [2.87, 11.83, 19.74], [0.0, 12.06, 19.74], [0.0, 17.84, 19.74], [0.0, 16.4, 21.19], [0.0, 13.5, 21.19], [5.73, 9.94, 21.54], [2.87, 9.87, 21.82], [5.71, 14.95, 22.6], [2.84, 14.94, 22.44], [2.85, 18.43, 23.09], [2.73, 11.46, 23.08], [5.61, 13.41, 24.75], [0.05, 16.56, 24.69], [2.8, 16.79, 24.28], [2.56, 13.09, 24.27], [2.91, 11.91, 25.87], [3.02, 17.99, 25.89], [3.57, 10.5, 27.23], [5.74, 10.26, 25.7], [2.18, 7.01, 43.95], [1.01, 9.0, 44.63], [5.5, 9.0, 42.53], [4.06, 7.01, 42.42], [2.6, 7.01, 40.42], [1.15, 9.01, 40.46], [5.48, 9.0, 38.45], [4.05, 7.01, 38.45], [2.61, 7.01, 36.45], [1.17, 9.0, 36.45], [5.48, 9.0, 34.46], [4.05, 7.01, 34.46], [2.6, 7.0, 32.48], [1.18, 9.0, 32.47], [5.45, 9.01, 30.51], [4.05, 6.99, 30.48], [2.26, 7.01, 28.86], [0.99, 8.97, 28.45], [2.18, 11.0, 43.95], [1.01, 12.99, 44.63], [5.5, 12.99, 42.53], [4.06, 11.0, 42.42], [2.6, 11.0, 40.42], [1.15, 12.99, 40.46], [5.48, 12.99, 38.45], [4.05, 11.0, 38.45], [2.61, 11.0, 36.45], [1.17, 12.99, 36.45], [5.48, 12.99, 34.46], [4.05, 11.0, 34.46], [2.59, 11.02, 32.49], [1.15, 13.01, 32.42], [5.52, 12.96, 30.34], [4.05, 11.01, 30.54], [2.57, 10.87, 28.62], [1.12, 12.91, 28.25], [2.18, 14.98, 43.95], [1.01, 16.98, 44.63], [5.5, 16.98, 42.53], [4.06, 14.98, 42.42], [2.6, 14.99, 40.42], [1.15, 16.98, 40.46], [5.48, 16.98, 38.45], [4.05, 14.99, 38.45], [2.61, 14.99, 36.45], [1.17, 16.98, 36.45], [5.48, 16.98, 34.46], [4.05, 14.99, 34.46], [2.63, 14.99, 32.44], [1.15, 16.96, 32.42], [5.52, 17.01, 30.34], [4.08, 14.99, 30.4], [2.21, 14.98, 28.84], [1.12, 17.06, 28.25], [2.18, 18.97, 43.95], [1.01, 1.03, 44.63], [5.5, 1.03, 42.53], [4.06, 18.97, 42.42], [2.6, 18.97, 40.42], [1.15, 1.03, 40.46], [5.48, 1.03, 38.45], [4.05, 18.97, 38.45], [2.61, 18.97, 36.45], [1.17, 1.03, 36.45], [5.48, 1.03, 34.46], [4.05, 18.97, 34.46], [2.59, 18.95, 32.49], [1.18, 1.04, 32.47], [5.45, 1.02, 30.51], [4.05, 18.96, 30.55], [2.57, 19.1, 28.62], [0.99, 1.08, 28.46], [2.18, 3.02, 43.95], [1.01, 5.01, 44.63], [5.5, 5.01, 42.53], [4.06, 3.02, 42.42], [2.6, 3.03, 40.42], [1.15, 5.02, 40.46], [5.48, 5.02, 38.45], [4.05, 3.02, 38.45], [2.61, 3.02, 36.45], [1.17, 5.02, 36.45], [5.48, 5.02, 34.46], [4.05, 3.02, 34.46], [2.6, 3.04, 32.48], [1.14, 5.02, 32.43], [5.51, 5.02, 30.36], [4.06, 3.05, 30.48], [2.26, 3.03, 28.87], [1.06, 5.02, 28.21]], "largest_force_eV_per_A": 0.025}, "notes_on_the_results": {"warnings": ["The joined cell has rearranged, moving an atom of Rb in RbAgO by 2.2 Å, and another search could end elsewhere.", "The crystals have begun to react or mix, and the values include that. These atoms have lost at least half of their shortest bonds to their own crystal, and are bonded to the other: 2 Rb of RbAgO (from O to As)."]}, "run_times": ["structure search with the learned potential PET-MAD and D3 (186 atoms): 510 s on 16 vCPUs (AMD EPYC).", "r²SCAN+rVV10 potentials and edges of a bulk crystal in our DFT code, 2 runs (2 to 12 atoms): 4 to 6 s each on 16 vCPUs (AMD EPYC).", "HSE06 band edges of a bulk crystal in our DFT code, 2 runs (2 to 12 atoms): 6 to 18 s each on 16 vCPUs (AMD EPYC).", "r²SCAN+rVV10 relaxation of a slab in our DFT code, 3 runs (90 to 186 atoms): 89 to 602 s each on 16 vCPUs (Intel Xeon).", "r²SCAN+rVV10 single point of a slab in our DFT code, 3 runs (90 to 186 atoms): 86 to 399 s each on 16 vCPUs (Intel Xeon)."]}